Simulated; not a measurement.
{"formula": "BaCrCuAs2", "space_group": "I-4m2", "property": "magnetic ground state among collinear orders", "method": {"name": "r²SCAN", "program": "dft", "known_error": "On metals of V to Ni other than oxides and halides in our tests, it told rightly whether a magnet has a net moment or is an antiferromagnet in 82 of 96, made strong magnets' net moments 14% too large on average, and gave moments to 13 of 22 that have no magnetic order. Its competing phases and elements may have used any of our builds. Put on one zero, their energies agreed within 0.13 meV per atom in nine of ten, but about one magnetic run in fifty ended in another state."}, "notes": ["The moments are spins alone, and a site's is that within a sphere whose radius is about 0.4 of its atom's shortest bond.", "The polarisation is averaged over about 0.1 eV.", "r²SCAN can give a metal moments that are too large, or that the real one lacks, and can choose the wrong order."], "caution": "Some of these results are doubtful; see the notes after them.", "values": {"magnetic_order": "ferromagnetic", "kind_of_order_is_decided_in_this_method": true, "net_moment_μB_per_formula_unit": 3.0, "magnetisation_T": 0.32, "site_moments_μB": {"Cr": 3.07, "Cu": -0.07, "As": -0.15}, "spin_polarisation_at_fermi_level_percent": 100, "whole_band_gap_of_the_insulating_spin_eV": 0.87, "list_of_orders": [{"order": "parallel spins", "energy_meV_per_magnetic_atom": 0}, {"order": "spins opposed in none of the Cr–Cr pairs at 4.13 Å and half at 7.10 Å", "energy_meV_per_magnetic_atom": 8.2}, {"order": "spins opposed in none of the Cr–Cr pairs at 4.13 Å and all at 7.10 Å", "energy_meV_per_magnetic_atom": 18.4}, {"order": "spins opposed in half of the Cr–Cr pairs at 4.13 Å and half at 7.10 Å", "energy_meV_per_magnetic_atom": 213}, {"order": "spins opposed in all of the Cr–Cr pairs at 4.13 Å and half at 7.10 Å", "energy_meV_per_magnetic_atom": 478}]}, "structure": {"cell": {"a": 4.132, "c": 12.934}, "sites": [["Ba", "2a", 0, 0, 0], ["Cr", "2c", 0, 0.5, 0.25], ["Cu", "2d", 0, 0.5, 0.75], ["As", "4e", 0, 0, 0.355]], "relaxed_in": "r²SCAN", "starting_structure": "a guess, made by putting other elements into another crystal's structure, and relaxing or resizing it with learned potentials"}, "ground_state": {"method": "r²SCAN", "program": "dft", "energy_above_hull_meV_per_atom": 0}, "notes_on_the_results": {"notes": ["By their coarse meshes of k-points, the list's energies can be several meV off.", "This is the lowest state found from five collinear starts. The list's distances and energies, per Cr, are from rougher runs with fewer k-points, on the structure relaxed from parallel spins. With the two compared states relaxed and with the full k-points, the best other state of short period (spins opposed in none of the pairs at 4.13 Å and all at 7.10 Å) lies 15.4 meV per Cr higher. An order that turns over less often, as with two layers up and two down, or unevenly, as with one spin in four, lies closer to parallel spins, at +7.9 meV per Cr with the full k-points, but isn't counted as the best other state.", "It is a half-metal, with its gap in the minority spin."]}}